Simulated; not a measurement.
{"material": "amorphous Si₈₀Al₂₀ oxide", "family": "silicate, aluminate and oxynitride glasses", "design": {"Al": 20, "Mg": 0, "Sr": 0, "La": 0, "Y": 0, "Sc": 0, "Ta": 0, "Ti": 0, "nitrogen": 0}, "nominal_atomic_percent": {"Si": 27.59, "Al": 6.9, "O": 65.52}, "method": "One small cell of this glass, which a learned potential quenched from the melt. r²SCAN in the DFT code relaxed the atoms without spin, in a cell whose volume the potential had set, and HSE06 was run on the result. A gap lies between a cell's highest filled and lowest empty levels at Γ, so tail and defect states count. The formation energy is from the elements' crystals and O₂ and N₂ molecules, with no correction. The quench is many orders of magnitude faster than any real melt's, and the glass has no hydrogen or pores, so a deposited film may be denser or lighter. This composition may crystallise or unmix when it is really melted.", "check_against_measurements": "None of these values has been checked against measurements.", "atoms_in_the_cell": {"Al": 6, "O": 53, "Si": 22}, "shows_crystalline_order": false, "formation_energy_ev_per_atom": -2.938, "r2scan_gap_ev": 5.275, "hse06_gap_ev": 6.389, "relaxation": {"converged": true, "steps": 5, "energy_change_ev": -0.075, "largest_force_left_ev_per_angstrom": 0.036}, "structure_from_the_learned_potential": {"cubic_cell_side_angstrom": 10.623, "positions_angstrom": {"Al": [[1.126, 0.343, 4.457], [2.356, 2.449, 10.616], [3.536, 2.084, 7.581], [0.579, 8.588, 3.289], [7.553, 4.829, 9.76], [7.534, 2.273, 10.379]], "O": [[1.897, 6.918, 6.78], [3.679, 0.406, 7.508], [3.462, 4.05, 10.364], [2.038, 2.318, 8.812], [0.397, 7.579, 4.626], [5.973, 5.061, 10.417], [1.849, 1.835, 4.103], [8.29, 0.761, 10.13], [5.853, 10.367, 0.673], [10.383, 8.405, 7.035], [8.115, 6.371, 9.317], [1.225, 4.304, 4.697], [9.859, 0.2, 8.058], [8.563, 3.642, 0.398], [5.172, 2.634, 7.721], [3.689, 9.45, 1.745], [7.226, 0.816, 7.81], [3.411, 1.196, 0.531], [0.894, 0.004, 6.092], [8.165, 9.039, 8.745], [0.851, 2.93, 0.768], [7.461, 3.274, 8.787], [4.756, 4.036, 1.959], [7.358, 2.799, 6.166], [1.975, 6.407, 10.565], [4.298, 6.275, 6.065], [3.87, 3.578, 4.254], [5.515, 5.612, 3.881], [3.855, 8.482, 7.437], [7.8, 8.37, 0.502], [6.604, 3.29, 3.752], [0.627, 7.739, 1.82], [3.772, 6.172, 8.63], [9.13, 4.042, 4.736], [7.627, 9.989, 4.562], [2.663, 2.954, 6.409], [1.684, 4.78, 8.505], [10.396, 5.381, 0.723], [5.865, 2.499, 0.193], [6.477, 8.671, 2.62], [4.83, 10.016, 4.096], [1.62, 9.637, 8.425], [3.854, 9.626, 9.777], [8.136, 10.57, 2.045], [10.239, 5.798, 6.31], [6.077, 7.897, 5.07], [10.277, 3.512, 9.259], [10.247, 10.195, 3.608], [10.181, 7.704, 10.086], [0.084, 3.278, 6.81], [3.78, 7.639, 3.778], [8.675, 1.66, 4.04], [2.063, 9.621, 3.687]], "Si": [[0.422, 7.196, 6.17], [10.476, 4.365, 5.595], [4.205, 10.395, 0.523], [8.57, 7.84, 9.778], [2.412, 3.157, 4.839], [7.915, 2.965, 4.666], [3.429, 6.955, 7.23], [8.374, 0.03, 8.69], [8.672, 0.134, 3.563], [10.235, 3.843, 0.234], [5.192, 4.084, 3.495], [5.093, 3.89, 0.411], [0.377, 9.878, 7.397], [6.737, 2.37, 7.578], [2.725, 5.401, 9.555], [7.069, 9.517, 1.357], [6.275, 9.195, 4.146], [0.886, 3.404, 8.207], [4.898, 6.84, 4.691], [0.481, 6.847, 0.503], [3.62, 9.201, 3.323], [3.247, 9.723, 8.284]]}}, "structure_relaxed_by_dft": {"cubic_cell_side_angstrom": 10.623, "positions_angstrom": {"Al": [[1.129, 0.35, 4.467], [2.355, 2.439, 10.594], [3.537, 2.064, 7.57], [0.593, 8.575, 3.296], [7.557, 4.86, 9.74], [7.573, 2.288, 10.377]], "O": [[1.87, 6.912, 6.797], [3.696, 0.389, 7.531], [3.49, 4.035, 10.347], [2.025, 2.299, 8.799], [0.403, 7.57, 4.629], [5.979, 5.081, 10.402], [1.841, 1.839, 4.074], [8.363, 0.794, 10.132], [5.846, 10.326, 0.655], [10.367, 8.407, 7.026], [8.152, 6.392, 9.325], [1.222, 4.301, 4.705], [9.871, 0.203, 8.049], [8.575, 3.663, 0.413], [5.161, 2.645, 7.764], [3.662, 9.491, 1.756], [7.225, 0.833, 7.853], [3.434, 1.195, 0.478], [0.912, 0.007, 6.098], [8.172, 9.06, 8.771], [0.878, 2.977, 0.757], [7.468, 3.292, 8.788], [4.771, 4.062, 1.941], [7.315, 2.781, 6.16], [2.003, 6.429, 10.558], [4.255, 6.253, 6.037], [3.864, 3.572, 4.225], [5.507, 5.63, 3.867], [3.845, 8.472, 7.418], [7.829, 8.367, 0.535], [6.607, 3.31, 3.743], [0.641, 7.731, 1.822], [3.771, 6.149, 8.603], [9.127, 4.022, 4.754], [7.61, 9.978, 4.579], [2.686, 2.933, 6.386], [1.65, 4.772, 8.548], [10.399, 5.401, 0.662], [5.913, 2.507, 0.211], [6.433, 8.668, 2.635], [4.822, 10.024, 4.118], [1.619, 9.618, 8.417], [3.841, 9.579, 9.782], [8.103, 10.546, 2.072], [10.222, 5.79, 6.308], [6.054, 7.897, 5.091], [10.245, 3.477, 9.247], [10.237, 10.19, 3.622], [10.203, 7.744, 10.09], [0.098, 3.268, 6.804], [3.783, 7.659, 3.77], [8.651, 1.652, 4.046], [2.061, 9.617, 3.708]], "Si": [[0.402, 7.193, 6.174], [10.477, 4.36, 5.599], [4.203, 10.377, 0.503], [8.59, 7.864, 9.797], [2.409, 3.153, 4.825], [7.9, 2.961, 4.675], [3.413, 6.945, 7.221], [8.395, 0.047, 8.698], [8.654, 0.117, 3.577], [10.242, 3.854, 0.208], [5.192, 4.098, 3.488], [5.124, 3.894, 0.398], [0.38, 9.867, 7.393], [6.723, 2.373, 7.599], [2.735, 5.396, 9.556], [7.046, 9.491, 1.374], [6.256, 9.191, 4.161], [0.868, 3.392, 8.215], [4.881, 6.847, 4.686], [0.503, 6.861, 0.486], [3.623, 9.218, 3.33], [3.242, 9.703, 8.285]]}}, "run_times": ["a learned potential's quench at 7 K/ps in LAMMPS, 4 melts to a run, 4 runs (400 to 403 atoms): 3,027 to 3,171 s each on 4 vCPUs (Intel Xeon).", "a learned potential's quench of 6 small cells in LAMMPS (81 atoms): 223 s on 4 vCPUs (Intel Xeon).", "r²SCAN relaxation, 6 runs (79 to 81 atoms): 27 to 42 s each on 16 vCPUs (Intel Xeon).", "r²SCAN single point, 6 runs (79 to 81 atoms): 6 to 14 s each on 16 vCPUs (AMD EPYC, Intel Xeon).", "HSE06 single point, 6 runs (79 to 81 atoms): 13 to 36 s each on 16 vCPUs (AMD EPYC, Intel Xeon)."]}